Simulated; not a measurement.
{"formula": "K2PbTeO6", "space_group": "R3", "property": "Bader charges", "method": {"name": "r²SCAN, with Bader's analysis of the density", "program": "our DFT code", "known_error": "In our tests on over 100 crystals, our DFT code's and VASP's mean charges of an element differed by 0.01 e in the median, and by about 0.3 e at most, in perchlorates, where our DFT code's match a calculation with all the electrons."}, "notes": ["A Bader charge is not an oxidation state: in a salt it's usually smaller, and in an alloy it also counts how the atoms share the space.", "Our own script averages the atoms' charges, and gives any maximum of the density on a bond between two like atoms of a non-metal or metalloid to those atoms.", "The values leave out spin–orbit coupling.", "The remaining notes are on the crystal's structure and ground state.", "The gap in r²SCAN is typically 20 to 30% too narrow, by our tests."], "values": {"mean_charges_e": {"K": 0.87, "Pb": 2.13, "Te": 3.35, "O": -1.2}, "mean_basin_volumes_Å3": {"K": 19.2, "Pb": 14.8, "Te": 9.0, "O": 16.4}}, "structure": {"cell": {"a": 5.579, "c": 18.052}, "sites": [["K", "3a", 0, 0, 0], ["K", "3a", 0, 0, 0.282], ["Pb", "3a", 0, 0, 0.4775], ["Te", "3a", 0, 0, 0.8014], ["O", "9b", 0.0711, 0.3735, 0.5344], ["O", "9b", 0.0793, 0.7227, 0.4072]], "relaxed_in": "r²SCAN", "starting_structure": "a guess, made by putting other elements into another crystal's structure, and relaxing or resizing it with learned potentials"}, "ground_state": {"method": "r²SCAN", "program": "our DFT code", "energy_above_hull_meV_per_atom": 0, "magnetic_order": "none"}, "run_times": {"this_property": ["Our DFT code, r²SCAN single point with Bader charges (10 atoms, 245 k-points): 14 s on 4 vCPUs (Intel Xeon)."]}}